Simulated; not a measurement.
{"series": "Ordered monolayers: R = 1H,1H,2H,2H-perfluorodecyl; bare Co(0001); 2.72 molecules per nm²", "what_changes": "the head", "about": "These values are gathered from the members' own records, and the series may have further members that aren't given here. A pair of members is compared in the methods that have both. The methods disagree on it if two put it in opposite orders, each by more than any stated margin, and it's otherwise too close to tell if one is within that margin. Signs are counted likewise. A percentage is null where the mean size is within the margin. Agreement between methods doesn't show that they're right.", "quantities": [{"quantity": "the energy of the equation, per molecule, in eV", "methods_and_checks": ["Plane-wave PAW DFT in VASP 6.6.1, at 0 K with no vibrations. rev-vdW-DF2 relaxed the structures, and r²SCAN+rVV10, optB88-vdW and BEEF-vdW are single points on those. These calculations missed our marks against measured monolayers, as their changes of work function are off by 69 to 87%, mostly too negative, and their energies are unchecked. A second, harder search of 55 random layers found a packing over 0.1 eV lower for 3 of them, by up to 0.3 eV (16%). It moved their changes of work function, which depend strongly on the packing, by about 0.14 eV (12%) on average, and by up to 1.6 eV."], "members": [{"member": "R–COOH → RCOO* + ½ H₂", "rev-vdW-DF2": -1.56, "r²SCAN+rVV10": -1.7, "optB88-vdW": -2.06, "BEEF-vdW": -1.5}, {"member": "R–C≡CH → RCC* + ½ H₂", "rev-vdW-DF2": -2.83, "r²SCAN+rVV10": -2.86, "optB88-vdW": -3.07, "BEEF-vdW": -2.29}, {"member": "R–NH₂ → RNH₂*", "rev-vdW-DF2": -1.63, "r²SCAN+rVV10": -1.82, "optB88-vdW": -2.07, "BEEF-vdW": -1.39}, {"member": "R–OH → RO* + ½ H₂", "rev-vdW-DF2": -1.36, "r²SCAN+rVV10": -1.6, "optB88-vdW": -1.84, "BEEF-vdW": -1.2}, {"member": "R–PO(OH)₂ → RPO₃* + H₂", "rev-vdW-DF2": -1.91, "r²SCAN+rVV10": -2.04, "optB88-vdW": -2.45, "BEEF-vdW": -1.7}, {"member": "R–PO(OH)₂ → RPO₃H* + ½ H₂", "rev-vdW-DF2": -1.88, "r²SCAN+rVV10": -2.1, "optB88-vdW": -2.4, "BEEF-vdW": -1.68}, {"member": "R–SH → RS* + ½ H₂", "rev-vdW-DF2": -2.4, "r²SCAN+rVV10": -2.5, "optB88-vdW": -2.74, "BEEF-vdW": -2.14}, {"member": "R–SO₃H → RSO₃* + ½ H₂", "rev-vdW-DF2": -2.02, "r²SCAN+rVV10": -2.3, "optB88-vdW": -2.55, "BEEF-vdW": -1.86}], "agreement": {"margin": 0.1, "all methods": {"on_each_member's_sign": {"agree": 8, "disagree": 0}, "on_each_pair's_order": {"agree": 24, "disagree": 1, "too_close_to_tell": 3}}, "r²SCAN+rVV10 against rev-vdW-DF2": {"on_each_member's_sign": {"agree": 8, "disagree": 0}, "on_each_pair's_order": {"agree": 25, "disagree": 0, "too_close_to_tell": 3}, "mean_difference": -0.166, "mean_absolute_difference_as_percent_of_the_mean_size": 8.5, "mean_absolute_difference_in_changes_between_members_as_percent_of_their_mean_size": 17.7}, "optB88-vdW against rev-vdW-DF2": {"on_each_member's_sign": {"agree": 8, "disagree": 0}, "on_each_pair's_order": {"agree": 25, "disagree": 0, "too_close_to_tell": 3}, "mean_difference": -0.449, "mean_absolute_difference_as_percent_of_the_mean_size": 23.0, "mean_absolute_difference_in_changes_between_members_as_percent_of_their_mean_size": 21.1}, "BEEF-vdW against rev-vdW-DF2": {"on_each_member's_sign": {"agree": 8, "disagree": 0}, "on_each_pair's_order": {"agree": 26, "disagree": 0, "too_close_to_tell": 2}, "mean_difference": 0.229, "mean_absolute_difference_as_percent_of_the_mean_size": 11.7, "mean_absolute_difference_in_changes_between_members_as_percent_of_their_mean_size": 26.2}}}, {"quantity": "the change of work function, in eV", "methods_and_checks": ["Plane-wave PAW DFT in VASP 6.6.1, at 0 K with no vibrations. rev-vdW-DF2 relaxed the structures, and r²SCAN+rVV10, optB88-vdW and BEEF-vdW are single points on those. These calculations missed our marks against measured monolayers, as their changes of work function are off by 69 to 87%, mostly too negative, and their energies are unchecked. A second, harder search of 55 random layers found a packing over 0.1 eV lower for 3 of them, by up to 0.3 eV (16%). It moved their changes of work function, which depend strongly on the packing, by about 0.14 eV (12%) on average, and by up to 1.6 eV."], "members": [{"member": "R–COOH → RCOO* + ½ H₂", "rev-vdW-DF2": 0.27, "r²SCAN+rVV10": 0.18, "optB88-vdW": 0.32, "BEEF-vdW": 0.43}, {"member": "R–C≡CH → RCC* + ½ H₂", "rev-vdW-DF2": 0.34, "r²SCAN+rVV10": 0.26, "optB88-vdW": 0.38, "BEEF-vdW": 0.48}, {"member": "R–NH₂ → RNH₂*", "rev-vdW-DF2": -1.12, "r²SCAN+rVV10": -1.17, "optB88-vdW": -1.11, "BEEF-vdW": -1.01}, {"member": "R–OH → RO* + ½ H₂", "rev-vdW-DF2": -0.75, "r²SCAN+rVV10": -0.83, "optB88-vdW": -0.73, "BEEF-vdW": -0.62}, {"member": "R–PO(OH)₂ → RPO₃* + H₂", "rev-vdW-DF2": 0.67, "r²SCAN+rVV10": 0.64, "optB88-vdW": 0.74, "BEEF-vdW": 0.91}, {"member": "R–PO(OH)₂ → RPO₃H* + ½ H₂", "rev-vdW-DF2": -0.8, "r²SCAN+rVV10": -0.92, "optB88-vdW": -0.76, "BEEF-vdW": -0.62}, {"member": "R–SH → RS* + ½ H₂", "rev-vdW-DF2": -0.2, "r²SCAN+rVV10": -0.28, "optB88-vdW": -0.16, "BEEF-vdW": -0.04}, {"member": "R–SO₃H → RSO₃* + ½ H₂", "rev-vdW-DF2": -0.85, "r²SCAN+rVV10": -0.94, "optB88-vdW": -0.81, "BEEF-vdW": -0.67}], "agreement": {"margin": 0.3, "all methods": {"on_each_member's_sign": {"agree": 5, "disagree": 0, "too_close_to_tell": 3}, "on_each_pair's_order": {"agree": 22, "disagree": 0, "too_close_to_tell": 6}}, "r²SCAN+rVV10 against rev-vdW-DF2": {"on_each_member's_sign": {"agree": 5, "disagree": 0, "too_close_to_tell": 3}, "on_each_pair's_order": {"agree": 22, "disagree": 0, "too_close_to_tell": 6}, "mean_difference": -0.0775, "mean_absolute_difference_as_percent_of_the_mean_size": 12.4, "mean_absolute_difference_in_changes_between_members_as_percent_of_their_mean_size": 3.9}, "optB88-vdW against rev-vdW-DF2": {"on_each_member's_sign": {"agree": 6, "disagree": 0, "too_close_to_tell": 2}, "on_each_pair's_order": {"agree": 23, "disagree": 0, "too_close_to_tell": 5}, "mean_difference": 0.0387, "mean_absolute_difference_as_percent_of_the_mean_size": 6.2, "mean_absolute_difference_in_changes_between_members_as_percent_of_their_mean_size": 2.6}, "BEEF-vdW against rev-vdW-DF2": {"on_each_member's_sign": {"agree": 6, "disagree": 0, "too_close_to_tell": 2}, "on_each_pair's_order": {"agree": 23, "disagree": 0, "too_close_to_tell": 5}, "mean_difference": 0.163, "mean_absolute_difference_as_percent_of_the_mean_size": 26.0, "mean_absolute_difference_in_changes_between_members_as_percent_of_their_mean_size": 5.8}}}]}